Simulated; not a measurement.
{"subject": "Diffusion of Al in place of Si, with one Si vacancy, along the coincidence interface of tetragonal WSi2(110) with Ti-terminated TiN(111)", "series": ["Vacancies, alone or with a guest, diffusing along the coincidence interface of tetragonal WSi2(110) with Ti-terminated TiN(111), in which the moving element changes", "Diffusion of Al in place of Si, with one Si vacancy, along interfaces of WSi2 (C11b), in which the liner or cap changes"], "method": "Plane-wave PAW r²SCAN, at a cutoff of 510 eV, with no spin–orbit coupling, zero-point energy, tunnelling or entropy. The periodic cell has 135 sites and one defect, 9.0 Å from its images. Its size is fixed, as are the atoms at its second interface, 13.6 Å away through the WSi2 and 9.6 Å on the other side. The perfect crystal's cell has 81 sites, and meshes that are about as dense. The perfect crystal's lowest form was also relaxed in r²SCAN in a cell of 432 sites. That changes its lowest energy by -0.64 eV in r²SCAN, -0.55 eV in PBEsol and -0.53 eV in RPBE, and the segregation energies count from there. The perfect crystal's barriers are still the smaller cell's. A learned potential proposed the defect's forms and the hops between them, some of several atoms at once, from 4.5 Å into the WSi2, where heights are negative, to 1.0 Å beyond the interface. The guest wasn't tried on the sites of the TiN or inside that, where it may lie lower. An optimiser of ours then relaxed on r²SCAN's forces the forms that might be lowest, and the forms and saddles of the lowest routes, aiming at 0.03 eV/Å, on 6 k-points and with a Gaussian smearing of 0.25 eV. Those runs had no spin. It passed by those of the host's hops that the potential, corrected by the case's DFT results, put about 0.3 eV or more under their route's top. Hops in which atoms pass from site to site in a ring round the cell, or that take an antisite about half its width from the rest of the defect, were left out. Each relaxed hop was traced from end to end, in steps that move no atom by more than about 1 Å, so a short one may have no points but its ends and its top. No frequencies were calculated. Each energy is a single point on 35 k-points, with a search for lower electronic states, extrapolated from a smearing of 0.15 eV. There the program solves a few k-points and interpolates to the rest, and the search's trials take a coarser mesh. The other methods are such single points on r²SCAN's deciding structures, on 35 k-points, scaled to their own volume of WSi2: PBEsol (480 eV, lengths × 0.9988) and RPBE (480 eV, lengths × 1.011). Lengths, charges and moments are r²SCAN's. A route is a chain of hops that carries Al on without end, at least partly along the named direction, and its migration barrier is its highest point over that defect's lowest form. A guest and its vacancy or extra atom travel together, within about half the cell's width, so routes on which they part are left out. Of the host's atoms only Si was sent from site to site, so forms and routes with antisites weren't sought, though any that turned up count. They could raise or lower the barrier. Each migration barrier counts from the lowest state in its own cell, so where the interface binds the mover it can have a higher one than the crystal and still carry more.", "known_errors": "In random cases without a gap, a second search, twice as hard and on another potential, changed the easiest direction's value by 0.03 eV on average (2% of the mean value), and by over 0.1 eV in 4 of 32, and the other direction's by 0.02 eV on average (1% of the mean value), and by over 0.1 eV in 3 of 32. In tests, mostly of metals' grain boundaries, a new search in a cell of about twice the area changed the easiest direction's value by 0.15 eV on average (8% of the mean value), and by over 0.1 eV in 7 of 12, and the other direction's by 0.13 eV on average (6% of the mean value), and by over 0.1 eV in 3 of 11. One ordered boundary or interface at 0 K isn't a real one, which is more disordered and has many routes. In MoSi2 and WSi2 a defect's energy can converge slowly with the cell's size. So a weak binding's sign may differ at a lower coverage. ", "lab_check": "This sort missed its lab check, of activation energies along wires' interfaces. Differences between liners or caps were off by 0.39 eV, or 128% of their measured size. Real liners and caps are often amorphous, and ours are crystals.", "clean_interface": {"method": "r²SCAN", "surface_cells_of_wire_and_partner": [4, 9], "angle_between_their_shortest_lattice_vectors_deg": 0.2, "wire_strain_percent": 0, "partner_principal_strains_percent": [1.2, 0.4], "wire_thickness_A": 13.6, "partner_thickness_A": 9.6, "wire_atoms_in_a_full_layer": 12, "wire_atoms_added_at_the_interface": 0, "wires_outer_layers": [{"atoms": 12, "spacing_from_the_partners_first_layer_A": 2.34}], "pairs_across_the_interface": {"Si-N": {"shortest_A": 3.49}, "Si-Ti": {"shortest_A": 2.46, "within_3.25_A": {"pairs_per_nm2": 19.7, "mean_A": 2.66}}, "W-N": {"shortest_A": 3.62}, "W-Ti": {"shortest_A": 2.55, "within_3.86_A": {"pairs_per_nm2": 26.8, "mean_A": 3.32}}}, "work_of_separation_J_m2": 4.49, "work_of_parting_one_layer_within_the_wire_J_m2": 4.3, "found_by": "learned potentials' searches over translations and the number of the wire's formula units, with the lowest forms relaxed in r²SCAN. The orientation and termination were chosen, and the interface was kept sharp."}, "in_the_perfect_crystal": [{"defect": "Al in place of Si, with one Si vacancy", "searched": {"PET-MAD": {"starts": 42, "forms": 11, "paths": 21}, "r²SCAN": {"forms": 10, "paths": 2, "further_tops_looked_at": 1}}, "forms": [{"form": "A", "Al": {"neighbours_A": {"Si": [2.56, 2.56, 2.64, 2.72, 2.94, 2.94], "W": [2.6, 2.62, 2.7, 2.7, 2.85]}, "next_atom_beyond_those_A": 3.33, "Voronoi_volume_A3": 15.1, "from_the_nearest_Si_site_A": 0.21, "Bader_charge_e": 2.0}, "emptiest_Si_site_before_it_was_emptied": {"neighbours_A": {"Si": [2.58, 2.63, 2.63, 2.63, 2.63, 3.21, 3.21, 3.21, 3.21], "W": [2.61, 2.61, 2.61, 2.61, 2.61]}, "next_atom_beyond_those_A": 4.12, "Voronoi_volume_A3": 13.4}, "nearest_atom_to_that_site_now_A": 2.42, "Al_to_that_A": 2.42, "over_the_lowest_form_eV": {"r²SCAN": 0.0}}, {"form": "B", "Al": {"neighbours_A": {"Si": [2.58, 2.6, 2.6, 2.62, 2.66, 3.16, 3.16, 3.21, 3.21], "W": [2.6, 2.65, 2.67, 2.67, 2.69]}, "next_atom_beyond_those_A": 4.13, "Voronoi_volume_A3": 13.7, "from_the_nearest_Si_site_A": 0.04, "Bader_charge_e": 2.07}, "emptiest_Si_site_before_it_was_emptied": {"neighbours_A": {"Si": [2.58, 2.63, 2.63, 2.63, 2.63, 3.21, 3.21, 3.21, 3.21], "W": [2.61, 2.61, 2.61, 2.61, 2.61]}, "next_atom_beyond_those_A": 4.12, "Voronoi_volume_A3": 13.4}, "nearest_atom_to_that_site_now_A": 2.43, "Al_to_that_A": 4.47, "over_the_lowest_form_eV": {"r²SCAN": 0.02}}, {"form": "C", "Al": {"neighbours_A": {"Si": [2.59, 2.61, 2.61, 2.62, 2.69, 3.18, 3.18, 3.21, 3.21], "W": [2.61, 2.63, 2.67, 2.67, 2.68]}, "next_atom_beyond_those_A": 4.12, "Voronoi_volume_A3": 13.7, "from_the_nearest_Si_site_A": 0.04, "Bader_charge_e": 2.06}, "emptiest_Si_site_before_it_was_emptied": {"neighbours_A": {"Si": [2.58, 2.63, 2.63, 2.63, 2.63, 3.21, 3.21, 3.21, 3.21], "W": [2.61, 2.61, 2.61, 2.61, 2.61]}, "next_atom_beyond_those_A": 4.12, "Voronoi_volume_A3": 13.4}, "nearest_atom_to_that_site_now_A": 2.45, "Al_to_that_A": 4.53, "over_the_lowest_form_eV": {"r²SCAN": 0.04}}, {"form": "D", "Al": {"neighbours_A": {"Si": [2.57, 2.57, 2.57, 2.63, 2.63, 3.18, 3.19, 3.29], "W": [2.64, 2.65, 2.65, 2.68, 2.68]}, "next_atom_beyond_those_A": 4.01, "Voronoi_volume_A3": 13.7, "from_the_nearest_Si_site_A": 0.04, "Bader_charge_e": 2.06}, "emptiest_Si_site_before_it_was_emptied": {"neighbours_A": {"Si": [2.58, 2.63, 2.63, 2.63, 2.63, 3.21, 3.21, 3.21, 3.21], "W": [2.61, 2.61, 2.61, 2.61, 2.61]}, "next_atom_beyond_those_A": 4.12, "Voronoi_volume_A3": 13.4}, "nearest_atom_to_that_site_now_A": 2.44, "Al_to_that_A": 3.17, "over_the_lowest_form_eV": {"r²SCAN": 0.15}}], "main_hops": [{"hop": 1, "between_forms": ["A", "A"], "atoms_that_move_A": [["Al", 2.21]], "Al_at_the_top": {"neighbours_A": {"W": [2.43, 2.43], "Si": [2.58, 2.58, 2.58, 2.58]}, "next_atom_beyond_those_A": 3.23, "Voronoi_volume_A3": 16.6, "Bader_charge_e": 1.99}, "top_over_its_two_ends_eV": {"r²SCAN": [0.59, 0.59]}, "top_over_the_lowest_form_eV": {"r²SCAN": 0.59}}, {"hop": 2, "between_forms": ["A", "D"], "atoms_that_move_A": [["Si", 2.29]], "Si_at_the_top": {"neighbours_A": {"W": [2.36, 2.38], "Al": [2.52], "Si": [2.53, 2.65, 2.68]}, "next_atom_beyond_those_A": 3.13, "Voronoi_volume_A3": 16.5, "Bader_charge_e": -0.11}, "top_over_its_two_ends_eV": {"r²SCAN": [0.67, 0.51]}, "top_over_the_lowest_form_eV": {"r²SCAN": 0.67}}], "lowest_route_in_any_direction": {"hops_in_a_repeat": 10, "repeat_A": 4.54, "highest_hop": 2, "migration_barrier_eV": {"r²SCAN": 0.67, "PBEsol": 0.67, "RPBE": 0.61}}}], "at_the_interface": [{"defect": "Al in place of Si, with one Si vacancy", "searched": {"PET-MAD": {"starts": 178, "forms": 141, "paths": 344}, "r²SCAN": {"forms": 46, "paths": 18, "further_tops_looked_at": 25}}, "forms": [{"form": "A", "Al": {"height_A": -3.28, "neighbours_A": {"Si": [2.56, 2.56, 2.62, 2.69, 2.93, 2.93, 3.28, 3.28], "W": [2.62, 2.63, 2.69, 2.69, 2.81]}, "next_atom_beyond_those_A": 4.06, "Voronoi_volume_A3": 14.7, "from_the_nearest_Si_site_A": 0.23, "Bader_charge_e": 2.0}, "emptiest_Si_site_before_it_was_emptied": {"height_A": -1.39, "neighbours_A": {"Ti": [2.46], "W": [2.46, 2.59, 2.64, 2.64], "Si": [2.47, 2.56, 2.56, 2.58, 3.05, 3.05]}, "next_atom_beyond_those_A": 3.96, "Voronoi_volume_A3": 13.0}, "nearest_atom_to_that_site_now_A": 2.23, "Al_to_that_A": 2.23, "over_the_lowest_form_eV": {"r²SCAN": 0.0}}, {"form": "B", "Al": {"height_A": -1.12, "neighbours_A": {"Si": [2.57, 2.66, 2.76, 2.96], "W": [2.58, 2.6, 2.73, 2.93], "Ti": [2.74, 2.76, 3.16]}, "next_atom_beyond_those_A": 3.36, "Voronoi_volume_A3": 15.9, "from_the_nearest_Si_site_A": 0.19, "Bader_charge_e": 1.39}, "emptiest_Si_site_before_it_was_emptied": {"height_A": -1.39, "neighbours_A": {"Ti": [2.46], "W": [2.46, 2.59, 2.64, 2.64], "Si": [2.47, 2.56, 2.56, 2.58, 3.05, 3.05]}, "next_atom_beyond_those_A": 3.96, "Voronoi_volume_A3": 13.0}, "nearest_atom_to_that_site_now_A": 2.27, "Al_to_that_A": 2.38, "over_the_lowest_form_eV": {"r²SCAN": 0.04}}, {"form": "C", "Al": {"height_A": -1.1, "neighbours_A": {"W": [2.64, 2.66, 2.67, 2.68], "Si": [2.65, 2.68, 2.68, 2.75], "Ti": [2.73, 2.76]}, "next_atom_beyond_those_A": 3.11, "Voronoi_volume_A3": 14.8, "from_the_nearest_Si_site_A": 0.12, "Bader_charge_e": 1.53}, "emptiest_Si_site_before_it_was_emptied": {"height_A": -1.39, "neighbours_A": {"Ti": [2.46], "W": [2.46, 2.59, 2.64, 2.64], "Si": [2.47, 2.56, 2.56, 2.58, 3.05, 3.05]}, "next_atom_beyond_those_A": 3.96, "Voronoi_volume_A3": 13.0}, "nearest_atom_to_that_site_now_A": 2.28, "Al_to_that_A": 4.51, "over_the_lowest_form_eV": {"r²SCAN": 0.09}}, {"form": "D", "Al": {"height_A": -1.1, "neighbours_A": {"W": [2.61, 2.65, 2.69, 2.72], "Si": [2.65, 2.69, 2.7, 2.72], "Ti": [2.71, 2.75]}, "next_atom_beyond_those_A": 3.19, "Voronoi_volume_A3": 14.8, "from_the_nearest_Si_site_A": 0.05, "Bader_charge_e": 1.52}, "emptiest_Si_site_before_it_was_emptied": {"height_A": -1.06, "neighbours_A": {"Si": [2.56, 2.59, 2.69, 2.69], "W": [2.57, 2.6, 2.68, 2.7], "Ti": [2.69, 2.69]}, "next_atom_beyond_those_A": 3.27, "Voronoi_volume_A3": 14.2}, "nearest_atom_to_that_site_now_A": 2.14, "Al_to_that_A": 4.38, "over_the_lowest_form_eV": {"r²SCAN": 1.02}}, {"form": "E", "Al": {"height_A": -1.1, "neighbours_A": {"Si": [2.58, 2.63, 2.71], "W": [2.61, 2.67, 2.75, 2.76], "Ti": [2.7, 2.77]}, "next_atom_beyond_those_A": 3.09, "Voronoi_volume_A3": 16.2, "from_the_nearest_Si_site_A": 0.15, "Bader_charge_e": 1.45}, "emptiest_Si_site_before_it_was_emptied": {"height_A": -1.09, "neighbours_A": {"W": [2.58, 2.61, 2.64, 2.67], "Si": [2.59, 2.6, 2.68, 2.69], "Ti": [2.71, 2.71]}, "next_atom_beyond_those_A": 3.25, "Voronoi_volume_A3": 14.2}, "nearest_atom_to_that_site_now_A": 2.37, "Al_to_that_A": 2.56, "over_the_lowest_form_eV": {"r²SCAN": 1.1}}, {"form": "F", "Al": {"height_A": -1.09, "neighbours_A": {"W": [2.61, 2.65, 2.74, 2.81], "Si": [2.62, 2.63, 2.71, 3.01], "Ti": [2.72, 2.8]}, "next_atom_beyond_those_A": 3.41, "Voronoi_volume_A3": 16.4, "from_the_nearest_Si_site_A": 0.24, "Bader_charge_e": 1.4}, "emptiest_Si_site_before_it_was_emptied": {"height_A": -1.07, "neighbours_A": {"Si": [2.58, 2.69, 2.69, 2.69], "W": [2.59, 2.59, 2.67, 2.68], "Ti": [2.68, 2.68]}, "next_atom_beyond_those_A": 3.27, "Voronoi_volume_A3": 14.3}, "nearest_atom_to_that_site_now_A": 2.25, "Al_to_that_A": 2.49, "over_the_lowest_form_eV": {"r²SCAN": 1.21}}, {"form": "G", "Al": {"height_A": -1.11, "neighbours_A": {"Si": [2.57, 2.65, 2.65, 2.65], "W": [2.64, 2.65, 2.69, 2.7], "Ti": [2.74, 2.75]}, "next_atom_beyond_those_A": 3.23, "Voronoi_volume_A3": 14.5, "from_the_nearest_Si_site_A": 0.06, "Bader_charge_e": 1.6}, "emptiest_Si_site_before_it_was_emptied": {"height_A": -3.43, "neighbours_A": {"W": [2.57, 2.6, 2.61, 2.63, 2.63], "Si": [2.6, 2.62, 2.63, 2.63, 2.69, 3.05, 3.23, 3.23, 3.25]}, "next_atom_beyond_those_A": 4.03, "Voronoi_volume_A3": 13.5}, "nearest_atom_to_that_site_now_A": 2.46, "Al_to_that_A": 4.15, "over_the_lowest_form_eV": {"r²SCAN": 1.47}}], "main_hops": [{"hop": 1, "between_forms": ["E", "F"], "atoms_that_move_A": [["Al", 2.36]], "Al_at_the_top": {"height_A": -1.23, "neighbours_A": {"W": [2.45, 2.46], "Si": [2.49, 2.58], "Ti": [2.69]}, "next_atom_beyond_those_A": 3.19, "Voronoi_volume_A3": 18.1, "Bader_charge_e": 1.59}, "top_over_its_two_ends_eV": {"r²SCAN": [0.77, 0.65]}, "top_over_the_lowest_form_eV": {"r²SCAN": 1.86}}, {"hop": 2, "between_forms": ["F", "one that isn't listed"], "atoms_that_move_A": [["Si", 2.42]], "Si_at_the_top": {"height_A": -2.17, "neighbours_A": {"W": [2.39, 2.41], "Al": [2.48], "Si": [2.48]}, "next_atom_beyond_those_A": 2.75, "Voronoi_volume_A3": 16.9, "Bader_charge_e": -0.22}, "top_over_the_lowest_form_eV": {"r²SCAN": 2.03}}, {"hop": 3, "between_forms": ["D", "G"], "atoms_that_move_A": [["Si", 2.56]], "Si_at_the_top": {"height_A": -2.08, "neighbours_A": {"W": [2.37, 2.4, 2.73], "Si": [2.4, 2.46, 2.65, 2.91]}, "next_atom_beyond_those_A": 3.14, "Voronoi_volume_A3": 16.2, "Bader_charge_e": 0.03}, "top_over_its_two_ends_eV": {"r²SCAN": [1.1, 0.65]}, "top_over_the_lowest_form_eV": {"r²SCAN": 2.12}}], "lowest_route_along_[-111]": {"hops_in_a_repeat": 20, "repeat_A": {"[-111]": 4.57, "the normal to [-111]": 7.85}, "highest_hop": 3, "migration_barrier_eV": {"r²SCAN": 2.12, "PBEsol": 1.99, "RPBE": 1.92}}, "lowest_route_along_the_normal_to_[-111]": {"hops_in_a_repeat": 20, "repeat_A": {"[-111]": 4.57, "the normal to [-111]": 7.85}, "highest_hop": 3, "migration_barrier_eV": {"r²SCAN": 2.12, "PBEsol": 1.99, "RPBE": 1.92}}}], "result": {"in the perfect crystal": {"migration_barrier_eV": {"r²SCAN": 0.67, "PBEsol": 0.67, "RPBE": 0.61}}, "along [-111]": {"migration_barrier_eV": {"r²SCAN": 2.12, "PBEsol": 1.99, "RPBE": 1.92}}, "along the normal to [-111]": {"migration_barrier_eV": {"r²SCAN": 2.12, "PBEsol": 1.99, "RPBE": 1.92}}, "segregation_energy_eV_negative_if_bound": {"r²SCAN": -0.47, "PBEsol": -0.37, "RPBE": -0.36}, "easiest_top_over_the_lowest_state_in_the_perfect_crystal_eV": {"r²SCAN": 1.65, "PBEsol": 1.63, "RPBE": 1.56}, "easiest_direction_less_the_perfect_crystal_eV": {"r²SCAN": 1.45, "PBEsol": 1.32, "RPBE": 1.3}, "agreement": "The methods agree on the sign. In r²SCAN, PBEsol and RPBE the migration barrier is higher along the interface. They span 0.15 eV, or 10% of the largest.", "with_the_segregation_energy_counted": {"about": "That difference plus the segregation energy is the change in the activation energy of the flux that this defect carries, while it's dilute and in equilibrium with the perfect crystal. A strongly bound one soon fills its sites, and then gains less. Another defect may carry more.", "easiest_direction_less_the_perfect_crystal_eV": {"r²SCAN": 0.98, "PBEsol": 0.96, "RPBE": 0.95}, "agreement": "The methods agree on the sign. In r²SCAN, PBEsol and RPBE that flux has a higher activation energy along the interface. They span 0.03 eV, or 3% of the largest."}, "log10_rates": {"about": "The common logarithm of (kT/h) exp(−E/kT), per second, with that migration barrier as E. The prefactor is assumed, and entropies and correlation are left out, so it may be off by a few powers of ten. It's for a defect that is already there.", "at_100_C": {"easiest direction": {"r²SCAN": -15.7, "PBEsol": -14.0, "RPBE": -13.0, "spread": 2.7}, "perfect crystal": {"r²SCAN": 3.8, "PBEsol": 3.8, "RPBE": 4.7, "spread": 0.9}}, "at_400_C": {"easiest direction": {"r²SCAN": -2.7, "PBEsol": -1.8, "RPBE": -1.2, "spread": 1.5}, "perfect crystal": {"r²SCAN": 8.1, "PBEsol": 8.1, "RPBE": 8.6, "spread": 0.5}}}}, "structures": {"of": "Al in place of Si, with one Si vacancy, at the interface, relaxed in r²SCAN", "cell_A": [[9.0291, 0.0, 0.0], [4.4596, 7.8509, 0.0], [1.1133, 0.648, 23.2139]], "interface_at_z_A": 11.61, "symbols": "W W W W N N N N N N N N N Ti Ti Ti Ti Ti Ti Ti Ti Ti Si Si Si Si Si Si Si Si W W W W W W W W W W W W W W W W W W W W Ti Ti Ti Ti Ti Ti Ti Ti Ti N N N N N N N N N Ti Ti Ti Ti Ti Ti Ti Ti Ti N N N N N N N N N Ti Ti Ti Ti Ti Ti Ti Ti Ti Si Si Si Si Si Si Si Si Si Si Si Si Si Si Si Si Si Si Si Si Si Si Si Si Si Si Si Si Si Si Si Si Si Si Si Si Si Si Al", "lowest_form_A": [[2.15, 1.26, 22.36], [6.65, 1.26, 22.34], [4.37, 5.17, 22.34], [8.89, 5.18, 22.28], [10.4, 6.06, 18.76], [7.42, 0.82, 18.83], [8.9, 3.42, 18.77], [4.37, 6.05, 18.83], [1.39, 0.82, 18.82], [2.88, 3.44, 18.83], [7.36, 6.06, 18.77], [4.41, 0.82, 18.83], [5.9, 3.44, 18.82], [8.89, 5.18, 19.73], [10.36, 7.77, 19.97], [7.42, 2.59, 19.98], [11.87, 5.18, 19.97], [13.38, 7.79, 20.06], [10.4, 2.57, 19.94], [5.91, 5.18, 19.98], [7.37, 7.78, 19.94], [4.42, 2.57, 20.03], [4.37, 2.55, 22.5], [11.16, 3.83, 22.22], [8.94, 2.5, 22.19], [6.61, 3.85, 22.22], [6.58, 6.55, 22.19], [13.4, 7.81, 22.52], [11.2, 6.52, 22.19], [8.84, 7.82, 22.22], [6.64, 6.49, 1.34], [11.14, 6.49, 1.38], [4.42, 2.58, 1.37], [8.92, 2.57, 1.34], [7.78, 4.53, 3.62], [3.27, 4.53, 3.63], [5.55, 0.61, 3.63], [1.04, 0.61, 3.65], [8.92, 2.58, 5.89], [4.42, 2.58, 5.9], [11.15, 6.49, 5.88], [6.65, 6.49, 5.89], [1.11, 0.65, 8.12], [5.53, 0.63, 8.21], [3.28, 4.5, 8.21], [7.77, 4.52, 8.14], [6.71, 6.44, 10.42], [11.02, 6.42, 10.48], [4.41, 2.57, 10.47], [8.91, 2.66, 10.42], [4.39, 2.56, 13.01], [5.85, 5.16, 12.71], [7.36, 7.82, 12.73], [7.37, 2.55, 12.71], [8.88, 5.17, 12.71], [10.37, 7.81, 12.78], [10.43, 2.54, 12.73], [11.91, 5.17, 12.78], [13.38, 7.79, 12.56], [5.91, 1.69, 13.97], [7.38, 4.3, 13.87], [8.87, 6.93, 13.88], [8.91, 1.67, 13.87], [10.4, 4.3, 13.88], [11.9, 6.93, 13.88], [2.88, 1.68, 13.96], [4.38, 4.32, 13.97], [5.85, 6.93, 13.87], [4.39, 0.77, 15.16], [5.93, 3.46, 15.16], [7.38, 6.04, 15.05], [7.42, 0.81, 15.1], [8.9, 3.44, 15.05], [10.37, 6.04, 15.08], [1.39, 0.81, 15.09], [2.84, 3.45, 15.16], [4.37, 6.06, 15.1], [10.4, 7.8, 16.36], [7.41, 2.54, 16.36], [8.88, 5.17, 16.32], [13.38, 7.79, 16.35], [10.4, 2.54, 16.36], [11.91, 5.2, 16.36], [7.34, 7.79, 16.36], [4.39, 2.56, 16.4], [5.87, 5.19, 16.36], [8.88, 6.94, 17.57], [5.9, 1.69, 17.66], [7.37, 4.3, 17.56], [11.88, 6.92, 17.6], [8.92, 1.7, 17.59], [10.42, 4.3, 17.56], [5.88, 6.92, 17.59], [2.9, 1.69, 17.65], [4.38, 4.3, 17.66], [8.88, 7.8, 1.35], [2.14, 1.25, 1.41], [13.42, 7.81, 1.41], [6.67, 1.26, 1.35], [6.66, 3.88, 1.31], [4.39, 5.18, 1.35], [11.17, 3.88, 1.35], [8.9, 5.18, 1.3], [10.03, 5.84, 3.66], [7.76, 7.14, 3.63], [5.52, 5.84, 3.64], [12.27, 7.15, 3.65], [7.8, 1.93, 3.64], [5.53, 3.22, 3.65], [3.3, 1.92, 3.66], [10.04, 3.22, 3.63], [11.19, 3.88, 5.93], [8.9, 5.18, 5.9], [6.66, 3.88, 5.9], [4.38, 5.2, 5.96], [13.41, 7.81, 5.95], [6.68, 1.25, 5.96], [8.9, 7.82, 5.93], [2.17, 1.27, 5.94], [3.29, 1.92, 8.27], [10.05, 3.23, 8.2], [7.84, 1.89, 8.23], [5.53, 3.22, 8.25], [5.51, 5.89, 8.23], [10.08, 5.87, 8.15], [7.77, 7.15, 8.2], [8.89, 7.84, 10.51], [1.91, 1.12, 10.54], [6.92, 1.04, 10.51], [6.64, 3.87, 10.48], [4.32, 5.51, 10.51], [11.2, 3.87, 10.51], [8.9, 5.18, 10.23], [12.34, 7.18, 8.33]], "top_of_the_easiest_route_A": [[2.15, 1.26, 22.36], [6.65, 1.26, 22.34], [4.37, 5.17, 22.34], [8.89, 5.18, 22.28], [10.4, 6.06, 18.76], [7.42, 0.82, 18.83], [8.9, 3.42, 18.77], [4.37, 6.05, 18.83], [1.39, 0.82, 18.82], [2.88, 3.44, 18.83], [7.36, 6.06, 18.77], [4.41, 0.82, 18.83], [5.9, 3.44, 18.82], [8.89, 5.18, 19.73], [10.36, 7.77, 19.97], [7.42, 2.59, 19.98], [11.87, 5.18, 19.97], [13.38, 7.79, 20.06], [10.4, 2.57, 19.94], [5.91, 5.18, 19.98], [7.37, 7.78, 19.94], [4.42, 2.57, 20.03], [4.37, 2.55, 22.5], [11.16, 3.83, 22.22], [8.94, 2.5, 22.19], [6.61, 3.85, 22.22], [6.58, 6.55, 22.19], [13.4, 7.81, 22.52], [11.2, 6.52, 22.19], [8.84, 7.82, 22.22], [6.63, 6.5, 1.33], [11.12, 6.49, 1.37], [4.41, 2.58, 1.37], [8.91, 2.58, 1.34], [7.76, 4.55, 3.6], [3.25, 4.55, 3.61], [5.54, 0.62, 3.62], [1.02, 0.62, 3.62], [8.93, 2.61, 5.82], [4.38, 2.6, 5.88], [11.13, 6.52, 5.86], [6.61, 6.51, 5.87], [1.06, 0.61, 8.12], [5.44, 0.6, 8.12], [3.22, 4.58, 8.16], [7.72, 4.58, 8.14], [6.64, 6.51, 10.43], [11.13, 6.5, 10.4], [4.45, 2.69, 10.42], [8.92, 2.71, 10.46], [4.41, 2.53, 12.97], [5.86, 5.16, 12.76], [7.38, 7.79, 12.79], [7.4, 2.58, 12.74], [8.88, 5.16, 12.68], [10.4, 7.78, 12.8], [10.44, 2.58, 12.78], [11.93, 5.17, 12.78], [13.43, 7.78, 12.68], [5.93, 1.67, 13.95], [7.39, 4.29, 13.9], [8.9, 6.91, 13.89], [8.93, 1.68, 13.9], [10.42, 4.3, 13.9], [11.91, 6.92, 13.92], [2.89, 1.67, 13.97], [4.39, 4.3, 13.97], [5.88, 6.92, 13.92], [4.41, 0.79, 15.16], [5.92, 3.43, 15.15], [7.39, 6.04, 15.07], [7.42, 0.82, 15.11], [8.91, 3.44, 15.08], [10.39, 6.03, 15.08], [1.41, 0.81, 15.12], [2.88, 3.43, 15.16], [4.38, 6.05, 15.12], [10.4, 7.79, 16.37], [7.42, 2.54, 16.36], [8.89, 5.17, 16.33], [13.39, 7.79, 16.37], [10.41, 2.54, 16.37], [11.92, 5.19, 16.37], [7.36, 7.79, 16.37], [4.4, 2.56, 16.4], [5.88, 5.18, 16.37], [8.89, 6.94, 17.57], [5.9, 1.69, 17.66], [7.37, 4.29, 17.57], [11.88, 6.92, 17.61], [8.92, 1.69, 17.6], [10.42, 4.3, 17.57], [5.88, 6.92, 17.61], [2.9, 1.69, 17.65], [4.38, 4.3, 17.66], [8.88, 7.81, 1.34], [2.13, 1.26, 1.4], [13.4, 7.82, 1.41], [6.66, 1.27, 1.34], [6.65, 3.89, 1.3], [4.38, 5.19, 1.34], [11.16, 3.88, 1.34], [8.89, 5.19, 1.3], [10.01, 5.85, 3.63], [7.74, 7.15, 3.62], [5.51, 5.86, 3.62], [12.25, 7.16, 3.64], [7.78, 1.94, 3.62], [5.52, 3.24, 3.64], [3.28, 1.94, 3.63], [10.02, 3.24, 3.63], [11.15, 3.9, 5.92], [8.87, 5.2, 5.89], [6.67, 3.87, 5.91], [4.36, 5.21, 5.9], [13.37, 7.87, 5.94], [6.68, 1.3, 6.0], [8.86, 7.83, 5.87], [2.14, 1.29, 5.9], [3.24, 1.97, 8.23], [9.93, 3.19, 8.17], [6.89, 1.84, 9.52], [5.48, 3.28, 8.12], [5.47, 5.89, 8.2], [12.2, 7.28, 8.13], [10.01, 5.87, 8.11], [7.71, 7.18, 8.2], [8.97, 7.91, 10.55], [13.27, 7.99, 10.2], [6.7, 3.99, 10.58], [4.35, 5.35, 10.53], [11.17, 3.96, 10.5], [8.91, 5.28, 10.2], [2.13, 1.27, 10.51]]}, "run_times": ["search for forms and paths on the learned potential PET-MAD (134 atoms): 1,430 s on 16 vCPUs (AMD EPYC).", "r²SCAN relaxations of forms, paths and saddles in the DFT code, 18 runs (134 atoms): 14 to 274 s each on one H100.", "force constants on the learned potential PET-MAD, from which DFT's optimiser starts, 14 runs (134 atoms): 33 to 377 s each on 8 vCPUs (AMD EPYC, Intel Xeon).", "search for forms and paths on the learned potential PET-MAD, 17 runs (80 to 134 atoms): 2 to 391 s each on 8 vCPUs (AMD EPYC, Intel Xeon).", "r²SCAN single point, with a search for lower electronic states, in the DFT code, 12 runs (134 to 432 atoms): 38 to 51 s each on one H100.", "PBEsol stresses of the perfect crystal, for its lattice, in the DFT code (3 atoms): 22 s on 16 vCPUs (AMD EPYC).", "PBEsol single point, with a search for lower electronic states, in the DFT code, 5 runs (134 to 432 atoms): 22 to 29 s each on one H100.", "RPBE stresses of the perfect crystal, for its lattice, in the DFT code (3 atoms): 25 s on 16 vCPUs (AMD EPYC).", "RPBE single point, with a search for lower electronic states, in the DFT code, 5 runs (134 to 432 atoms): 23 to 31 s each on one H100.", "r²SCAN single point, with a search for lower electronic states, in the DFT code (135 atoms): 47 s on one H200.", "PBEsol single point, with a search for lower electronic states, in the DFT code (135 atoms): 23 s on one H200.", "RPBE single point, with a search for lower electronic states, in the DFT code (135 atoms): 27 s on one H200.", "r²SCAN relaxations of forms, paths and saddles in the DFT code, 6 runs (80 atoms): 145 to 448 s each on 8 vCPUs (AMD EPYC 9755).", "r²SCAN single point, with a search for lower electronic states, in the DFT code, 9 runs (80 to 81 atoms): 183 to 504 s each on 8 vCPUs (AMD EPYC, AMD EPYC 9755).", "PBEsol single point, with a search for lower electronic states, in the DFT code, 6 runs (80 to 81 atoms): 87 to 277 s each on 8 vCPUs (AMD EPYC, AMD EPYC 9755).", "RPBE single point, with a search for lower electronic states, in the DFT code, 6 runs (80 to 81 atoms): 118 to 284 s each on 8 vCPUs (AMD EPYC, AMD EPYC 9755).", "r²SCAN relaxation (80 atoms): 28 s on 8 vCPUs (AMD EPYC).", "r²SCAN relaxation (431 atoms): 18 s on one H100."]}